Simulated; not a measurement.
{"reaction": "HfCl4 + AlH3 → HfHCl3 + AlH2Cl", "what": "Exchange of ligands in the gas: Cl on Hf changes places with H on the Al of AlH3.", "about": "One reaction of two uncharged molecules in the gas. The first is a precursor for atomic layer or chemical vapour deposition, a fragment of one or the product of its earlier exchanges, and the other a co-reactant, etchant, by-product or radical that it may meet. Such reactions run where doses overlap, and are only analogues of those on a surface. The reaction was listed by rule, so the same pair may react faster in another way, and its molecules may never have been made. Each is taken as a monomer, though some, such as BH3 and many of Al's, dimerise. Formulas show which atoms are joined, and no multiple bonds.", "method": {"program": "PySCF 2.15.1, in Gaussian basis sets with density fitting. Elements beyond Kr have scalar-relativistic core potentials, and lighter ones no relativity.", "search": "The learned potential OrbMol-v2 searched each molecule's shapes, conformers and spins. It sought the path from random guesses with the bonds half made, and by drawing the free molecules together, and followed each saddle down on both sides. Isomers of one complex are taken to interconvert freely.", "structures": "The lowest few forms of each molecule and the lowest path's saddles were relaxed in ωB97X-D3(BJ), in def2-TZVP with def2-SVP on C and H. So were that path's intermediates, and the reactants' complex and the deepest one where the potential binds them by over 34 kJ/mol, in one whole spin. That functional also gave the harmonic vibrations (by finite differences), the dipoles, the Mayer bond orders and the Hirshfeld charges, whose free atoms are spherical, spin-restricted Hartree–Fock ones.", "energies": "Single points on those structures in def2-TZVPD, with no counterpoise correction. ωB97M-V is the main method, and each molecule has the spin that is lowest in it. Open shells are unrestricted, and so is a singlet saddle, pair's complex or molecule with a partly filled d shell, where ωB97X-D3(BJ) finds that lower. Those states were tested for stability only in that functional, from which the others start. The d⁰ molecules of Cr, Ru and Os were tested too, unless a doubt says otherwise, but are taken as open shells only where all four functionals prefer that by 8 kJ/mol or more, since exact exchange favours it. Other singlet molecules are restricted and untested. r²SCAN has no exact exchange, and usually puts barriers too low. Spin–orbit coupling is left out, but for the levels of free O, OH and halogen atoms, which are from separate first-order PBE0 runs in our DFT code.", "CCSD(T)": "On restricted Hartree–Fock orbitals with a frozen core, in def2-TZVPP, plus MP2's change on going to def2-QZVPP. It isn't extrapolated to a complete basis. Transition metals' outer s and p shells, and the d shells of Ga to Br and In to I, are correlated in these valence bases with no counterpoise correction, which overbinds their saddles and complexes (by up to 26 kJ/mol, or 39%, in a few tests in MP2).", "thermal_terms": "Ideal gases at 1 bar, of rigid rotors with unscaled harmonic vibrations, each in one conformer. The entropy of modes under about 100 cm⁻¹ is damped by Grimme's formula. All the methods share these terms.", "rates": "Transition-state theory from the free reactants over each saddle, with Eckart's tunnelling. That is in series with their meeting, as hard spheres 5 Å across, and with the products' parting, by detailed balance with such a meeting (or for a single product, with its falling apart at kT/h). They're forward rates, in the limit of high pressure, with any complex in a steady state. An error of 10 kJ/mol changes one eightfold at 300 °C. The shared entropies' error can be tenfold too, and isn't in the spread."}, "known_errors": ["Against measurements on small molecules, ωB97M-V missed three of our five marks. Its reaction enthalpies are off by 7 kJ/mol on average (8%) in 27 cases with no transition metal, which passed, and by 20 (24%) in 14 with one, which missed. Its 16 rates of abstraction are off threefold on average, which passed. Its 12 other rates are off twentyfold, and their changes between like cases by 106%, which missed. The worst are its only two of transition metals: Ti(NMe2)4 with NH3 is ten million times too slow, for no known reason, and Fe(CO)4 with H2, which changes spin, 20,000 times too fast. Its 20 activation energies are off by 7 kJ/mol (42%), which missed. In that order CCSD(T), which lacks that Ti case, is off by 6%, 16%, elevenfold, eightfold and 21%. Four more cases have no calculated rate. Nearly all the rates are of silanes and germanes, and none is of Mo, W, Ru, Rh or Ir, nor of an exchange between centres, a silylation, an addition to an oxo or a transfer of O.", "In 47 random cases with a rate, most of them small, a separate search from other random starts gave one over ten times higher in 1 (2%), by 300,000 times, and over ten times lower in 2.", "DFT refines only the potential's lowest saddle for a stage, unless that fails. "], "molecules": {"HfCl4": {"spin": "singlet", "reacting_bonds": ["Hf–Cl 2.31 Å, order 1.17"], "charges_e": ["Hf +0.66"], "dipole_D": 0.0, "symmetry_number": 12}, "AlH3": {"spin": "singlet", "reacting_bonds": ["Al–H 1.59 Å, order 0.95"], "charges_e": ["Al +0.49"], "dipole_D": 0.0, "symmetry_number": 6}, "HfHCl3": {"spin": "singlet", "reacting_bonds": ["Hf–H 1.83 Å, order 0.98"], "charges_e": ["Hf +0.66"], "dipole_D": 0.1, "symmetry_number": 3}, "AlH2Cl": {"spin": "singlet", "reacting_bonds": ["Al–Cl 2.10 Å, order 1.18"], "charges_e": ["Al +0.52"], "dipole_D": 1.3, "symmetry_number": 2}}, "reaction_enthalpy_at_298_K_kJ_mol": {"ωB97M-V": 31.8, "PW6B95-D3(BJ)": 36.3, "PBE0-D3(BJ)": 36.5, "r²SCAN-D4": 37.6, "CCSD(T)": 36.2, "range": "5.8 kJ/mol, 16% of their mean size", "signs": "agree"}, "of_which_zero_point_kJ_mol": 2.9, "reaction_entropy_at_298_K_J_mol_K": 27.4, "ωB97M-V_reaction_free_energy_at_1_bar_kJ_mol": {"100 °C": 21.4, "200 °C": 18.4, "300 °C": 15.3, "400 °C": 12.2}, "paths": [{"whole_spin": "singlet", "tries": 64, "path": "The lowest found. A lower one may exist.", "stages": [{"no_barrier": "On the potential the free reactants can fall together into an intermediate with both the old and the new bonds with no barrier. ωB97X-D3(BJ) single points at 21 places on that approach, from +1 to -122 kJ/mol over those molecules in their lowest spins, show none over 4 kJ/mol, though one between two of them wouldn't show, and that functional and basis tend to bind more than ωB97M-V does."}, {"no_barrier": "On the potential the free products can fall together into an intermediate with both the old and the new bonds with no barrier. ωB97X-D3(BJ) single points at 21 places on that approach, from +0 to -164 kJ/mol over those molecules in their lowest spins, show none over 4 kJ/mol, though one between two of them wouldn't show, and that functional and basis tend to bind more than ωB97M-V does."}], "lowest_complexes_found": [{"what": "an intermediate with both the old and the new bonds", "enthalpy_over_the_free_reactants_at_298_K_kJ_mol": {"ωB97M-V": -100.5, "PW6B95-D3(BJ)": -110.8, "PBE0-D3(BJ)": -107.1, "r²SCAN-D4": -105.0, "range": "10.3 kJ/mol, 10% of their mean size", "signs": "agree"}, "entropy_at_298_K_J_mol_K": -143.2, "parting": ["Hf–Cl 2.68 Å, order 0.38", "Al–H 1.66 Å, order 0.59"], "forming": ["Hf–H 2.11 Å, order 0.35", "Al–Cl 2.20 Å, order 0.84"], "other_bonds_between_the_two": ["Hf–Al 2.74 Å, order 0.39", "Hf–H 2.11 Å, order 0.34"], "charge_on_the_first_reactants_atoms_e": -0.1}]}], "rates": {"no_saddle": "The methods enter only by the reaction's free energy, so their agreement says nothing of the rate's error.", "°C": [100, 200, 300, 400], "log10_rate_constant_cm3_per_molecule_and_s": {"ωB97M-V": [-12.5, -11.5, -10.8, -10.4], "PW6B95-D3(BJ)": [-13.1, -12.0, -11.2, -10.7], "PBE0-D3(BJ)": [-13.2, -12.0, -11.2, -10.7], "r²SCAN-D4": [-13.3, -12.1, -11.4, -10.8], "CCSD(T)": [-13.1, -12.0, -11.2, -10.7], "range": [0.8, 0.6, 0.6, 0.4]}, "ωB97M-V_log10_chance_per_collision": [-3.1, -2.2, -1.5, -1.1], "ωB97M-V_limited_at_300_°C_by": "the products' parting, so this is only a ceiling, and the need to line up can make the real rate far lower"}, "run_times": ["search over shapes, conformers and spins, with the learned potential OrbMol-v2, 4 runs (4 to 5 atoms): 13 to 17 s each on 4 vCPUs (AMD EPYC, Intel Xeon).", "ωB97X-D3(BJ) relaxations and vibrations, and single points in four functionals, in PySCF, 2 runs (5 atoms): 129 to 181 s each on 8 vCPUs (AMD EPYC).", "ωB97X-D3(BJ) relaxations and vibrations, and single points in four functionals, in PySCF, 2 runs (4 atoms): 15 to 25 s each on 4 vCPUs (AMD EPYC).", "search for a reaction's path, with the learned potential OrbMol-v2 (9 atoms): 88 s on 16 vCPUs (Intel Xeon).", "ωB97X-D3(BJ) single points along a path, in PySCF, 2 runs (9 atoms): 187 to 201 s each on 8 vCPUs (AMD EPYC).", "ωB97X-D3(BJ) relaxation of a complex, its vibrations, and single points in four functionals, in PySCF (9 atoms): 615 s on 8 vCPUs (AMD EPYC).", "CCSD(T) in a triple-zeta basis, and MP2 in that and a quadruple-zeta one, in PySCF, 2 runs (5 atoms): 132 to 256 s each on 8 vCPUs (AMD EPYC).", "CCSD(T) in a triple-zeta basis, and MP2 in that and a quadruple-zeta one, in PySCF, 2 runs (4 atoms): 7 to 17 s each on 4 vCPUs (AMD EPYC)."]}